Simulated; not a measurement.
{"formula": "Sr3Si2B6O16", "space_group": "P-1", "property": "Raman spectrum", "method": {"name": "harmonic modes at Γ, from force constants, Born charges and Raman tensors by perturbation theory in r²SCAN, with Placzek's formula for a powder's areas at 532 nm and 300 K, off resonance", "program": "The DFT code, with our own scripts for the modes, their symmetries and their areas", "known_error": "In our tests on 40 insulators, half of 110 measured Raman lines were met within 1.4%, and nine in ten within 7%; the line of largest area was the one that is measured strongest in 8 of 10 crystals (whose spectra we took from memory), and no efficiency was set against a measured one."}, "notes": ["Strongest means of largest area. Widths aren't calculated, and a narrow line may stand taller.", "Only a few kinds of bond are examined in naming a mode's motion, so it may also stretch others.", "The remaining notes are on the crystal's structure and ground state.", "The gap in r²SCAN is typically 20 to 30% too narrow, by our tests."], "caution": "Some of these results are doubtful; see the notes after them.", "structure": {"cell": {"a": 4.943, "b": 7.312, "c": 8.329, "alpha": 76.55, "beta": 77.62, "gamma": 89.26}, "sites": [["Sr", "1a", 0, 0, 0], ["Sr", "2i", 0.0981, 0.5931, 0.7495], ["Si", "2i", 0.2894, 0.1855, 0.5538], ["B", "2i", 0.2775, 0.7434, 0.3068], ["B", "2i", 0.4667, 0.0867, 0.246], ["B", "2i", 0.4659, 0.3121, 0.9624], ["O", "2i", 0.0243, 0.3008, 0.6222], ["O", "2i", 0.1903, 0.3229, 0.9865], ["O", "2i", 0.2757, 0.1775, 0.363], ["O", "2i", 0.2866, 0.9794, 0.6822], ["O", "2i", 0.3332, 0.9352, 0.2039], ["O", "2i", 0.3628, 0.6109, 0.1963], ["O", "2i", 0.403, 0.7723, 0.909], ["O", "2i", 0.4226, 0.7069, 0.4483]], "relaxed_in": "r²SCAN", "starting_structure": "a guess, made by putting other elements into another crystal's structure, and relaxing or resizing it with learned potentials"}, "values": {"lines_allowed_by_symmetry": 39, "strongest_line_cm-1": 217, "strongest_line_percent_of_area": 9, "strongest_line_efficiency_1e-9_per_cm_per_sr": 7.7, "total_efficiency_1e-9_per_cm_per_sr": 82, "lines": [{"frequency_cm-1": 95, "symmetry": "Ag", "area_percent_of_strongest": 25, "kinetic_energy_and_motion": "O 48%, Sr 32%"}, {"frequency_cm-1": 105, "symmetry": "Ag", "area_percent_of_strongest": 5, "kinetic_energy_and_motion": "Sr 91%"}, {"frequency_cm-1": 120, "symmetry": "Ag", "area_percent_of_strongest": 21, "kinetic_energy_and_motion": "Sr 72%, O 22%"}, {"frequency_cm-1": 151, "symmetry": "Ag", "area_percent_of_strongest": 5, "kinetic_energy_and_motion": "O 56%, Sr 34%"}, {"frequency_cm-1": 156, "symmetry": "Ag", "area_percent_of_strongest": 9, "kinetic_energy_and_motion": "Sr 46%, O 40%"}, {"frequency_cm-1": 176, "symmetry": "Ag", "area_percent_of_strongest": 35, "kinetic_energy_and_motion": "O 78%; bends B₆O₁₆ groups"}, {"frequency_cm-1": 195, "symmetry": "Ag", "area_percent_of_strongest": 50, "kinetic_energy_and_motion": "O 67%"}, {"frequency_cm-1": 217, "symmetry": "Ag", "area_percent_of_strongest": 100, "kinetic_energy_and_motion": "O 88%; bends B₆O₁₆ groups"}, {"frequency_cm-1": 233, "symmetry": "Ag", "area_percent_of_strongest": 28, "kinetic_energy_and_motion": "O 87%"}, {"frequency_cm-1": 264, "symmetry": "Ag", "area_percent_of_strongest": 54, "kinetic_energy_and_motion": "O 84%"}, {"frequency_cm-1": 286, "symmetry": "Ag", "area_percent_of_strongest": 53, "kinetic_energy_and_motion": "O 85%; bends B₆O₁₆ groups"}, {"frequency_cm-1": 302, "symmetry": "Ag", "area_percent_of_strongest": 20, "kinetic_energy_and_motion": "O 89%; bends B₆O₁₆ groups"}, {"frequency_cm-1": 347, "symmetry": "Ag", "area_percent_of_strongest": 36, "kinetic_energy_and_motion": "O 78%; bends B₆O₁₆ groups"}, {"frequency_cm-1": 375, "symmetry": "Ag", "area_percent_of_strongest": 7, "kinetic_energy_and_motion": "O 83%; bends B₆O₁₆ groups"}, {"frequency_cm-1": 398, "symmetry": "Ag", "area_percent_of_strongest": 33, "kinetic_energy_and_motion": "O 76%; bends B₆O₁₆ groups"}, {"frequency_cm-1": 415, "symmetry": "Ag", "area_percent_of_strongest": 26, "kinetic_energy_and_motion": "O 74%, Si 21%; bends B₆O₁₆ groups"}, {"frequency_cm-1": 436, "symmetry": "Ag", "area_percent_of_strongest": 50, "kinetic_energy_and_motion": "O 83%; bends B₆O₁₆ groups"}, {"frequency_cm-1": 488, "symmetry": "Ag", "area_percent_of_strongest": 18, "kinetic_energy_and_motion": "O 76%, Si 16%; bends B₆O₁₆ groups"}, {"frequency_cm-1": 508, "symmetry": "Ag", "area_percent_of_strongest": 17, "kinetic_energy_and_motion": "O 71%, Si 19%; bends B₆O₁₆ groups"}, {"frequency_cm-1": 543, "symmetry": "Ag", "area_percent_of_strongest": 28, "kinetic_energy_and_motion": "O 82%, B 16%; bends B₆O₁₆ groups"}, {"frequency_cm-1": 594, "symmetry": "Ag", "area_percent_of_strongest": 48, "kinetic_energy_and_motion": "O 71%, B 19%; bends B₆O₁₆ groups"}, {"frequency_cm-1": 623, "symmetry": "Ag", "area_percent_of_strongest": 10, "kinetic_energy_and_motion": "O 81%; bends B₆O₁₆ groups"}, {"frequency_cm-1": 642, "symmetry": "Ag", "area_percent_of_strongest": 36, "kinetic_energy_and_motion": "O 80%, B 15%; bends B₆O₁₆ groups"}, {"frequency_cm-1": 683, "symmetry": "Ag", "area_percent_of_strongest": 72, "kinetic_energy_and_motion": "O 96%; bends B₆O₁₆ groups"}, {"frequency_cm-1": 747, "symmetry": "Ag", "area_percent_of_strongest": 30, "kinetic_energy_and_motion": "B 58%, O 39%; bends B₆O₁₆ groups"}, {"frequency_cm-1": 783, "symmetry": "Ag", "area_percent_of_strongest": 14, "kinetic_energy_and_motion": "O 55%, B 38%"}, {"frequency_cm-1": 824, "symmetry": "Ag", "area_percent_of_strongest": 11, "kinetic_energy_and_motion": "O 58%, B 36%; stretches B–O"}, {"frequency_cm-1": 886, "symmetry": "Ag", "area_percent_of_strongest": 7, "kinetic_energy_and_motion": "B 65%, O 35%; stretches B–O"}, {"frequency_cm-1": 896, "symmetry": "Ag", "area_percent_of_strongest": 3, "kinetic_energy_and_motion": "B 69%, O 30%; stretches B–O antisymmetrically"}, {"frequency_cm-1": 915, "symmetry": "Ag", "area_percent_of_strongest": 8, "kinetic_energy_and_motion": "B 61%, O 38%; stretches B–O antisymmetrically"}, {"frequency_cm-1": 931, "symmetry": "Ag", "area_percent_of_strongest": 10, "kinetic_energy_and_motion": "O 60%, Si 33%; stretches Si–O"}, {"frequency_cm-1": 944, "symmetry": "Ag", "area_percent_of_strongest": 13, "kinetic_energy_and_motion": "O 55%, B 35%; stretches B–O"}, {"frequency_cm-1": 977, "symmetry": "Ag", "area_percent_of_strongest": 13, "kinetic_energy_and_motion": "O 50%, Si 37%; bends B₆O₁₆ groups"}, {"frequency_cm-1": 999, "symmetry": "Ag", "area_percent_of_strongest": 93, "kinetic_energy_and_motion": "O 78%, B 19%; stretches B–O"}, {"frequency_cm-1": 1044, "symmetry": "Ag", "area_percent_of_strongest": 3, "kinetic_energy_and_motion": "O 50%, B 33%, Si 16%; stretches B–O"}, {"frequency_cm-1": 1085, "symmetry": "Ag", "area_percent_of_strongest": 14, "kinetic_energy_and_motion": "B 54%, O 45%; stretches B–O"}, {"frequency_cm-1": 1126, "symmetry": "Ag", "area_percent_of_strongest": 19, "kinetic_energy_and_motion": "B 60%, O 39%; stretches B–O symmetrically"}, {"frequency_cm-1": 1256, "symmetry": "Ag", "area_percent_of_strongest": 8, "kinetic_energy_and_motion": "B 63%, O 35%; stretches B–O"}, {"frequency_cm-1": 1377, "symmetry": "Ag", "area_percent_of_strongest": 38, "kinetic_energy_and_motion": "B 71%, O 29%; stretches B–O"}], "optical_modes_by_where_symmetry_allows_them": {"Raman": "39Ag", "infrared": "39Au"}, "mean_electronic_permittivity": 2.81}, "ground_state": {"method": "r²SCAN", "program": "dft", "energy_above_hull_meV_per_atom": 0, "magnetic_order": "none"}, "notes_on_the_results": {"notes": ["The line at 999 cm⁻¹ is 93% as strong as the strongest, so a small error could make them change places.", "In the vibration at 217 cm⁻¹, with the largest move of an atom taken as 0.1 Å, the first-order changes of length include −0.08 to +0.08 Å for Sr–O (2.52 to 2.88 Å long, and changing most at 2.64).", "For the three strongest lines, the sites with at least 15% of the kinetic energy are: O6 (37%) and O2 (25%) in the Ag line at 217 cm⁻¹; O1 (25%) and B2 (15%) in the Ag line at 999 cm⁻¹; O5 (34%), O4 (29%) and O8 (26%) in the Ag line at 683 cm⁻¹. An element's sites are numbered in the structure's order.", "A separate calculation of its harmonic spectrum, by frozen waves, found no imaginary mode at its own wavevectors."]}, "run_times": {"this_property": ["r²SCAN DFPT Γ-point phonons, permittivity and Born charges with their ground state (27 atoms, 40 k-points, further k-points of its own for the field's response): 65 s on 16 vCPUs (Intel Xeon).", "r²SCAN DFPT Raman tensors and χ⁽²⁾ with their ground state (27 atoms, 24 k-points, 36-point k-mesh for the density and further k-points of its own for the field's response): 87 s on 16 vCPUs (Intel Xeon).", "Together these used 41 vCPU-minutes."]}}